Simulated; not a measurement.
{"formula": "Au2TiTe3", "space_group": "C2/m", "property": "orbital make-up of the electronic states", "method": {"name": "r²SCAN+rVV10, with Löwdin's projections of the states", "program": "our DFT code", "known_error": "In our tests on 61 crystals, our DFT code and VASP agreed within 0.05 eV on a centre and 1 point on a share nine times in ten, but another choice of orbitals often changes a share by 10 to 60% of itself, and typically moves a centre by 0.1 eV, or by 0.3 for an early metal's d and 0.7 for a metal's p."}, "notes": ["Our DFT code projects the states on free atoms' orbitals, made orthogonal by Löwdin's method, and our own script averages over energy, so counts and shares are approximate.", "A shell's centre is the mean energy of the middle 80% of its filled states, over all its element's atoms, and its marks are the means around their 10% and 90% points. Its count includes its share of the bonds, so a formally empty shell has one too.", "Energies are from the valence-band top, and states are counted down to −12 eV, or −17 for Ti 3d, Te 5s and Te 5p. A shell may have gaps between its marks, so its centre is a mean and needn't be a level. Weight in a distant band can pull a mark far out, and the centre too.", "The shares of the highest filled and the lowest empty state are means over any states that are degenerate with them. Those within 0.3 eV can differ, since a flatter band nearby can outweigh that state.", "The rest of the states lies in shells that aren't named, such as most elements' outer s, or in no orbital, as between the atoms. Most metals' empty p shells aren't projected on, so their neighbours' counts and shares take in part of that weight.", "These states are calculated without spin–orbit coupling, which would split Au 5d and Te 5p.", "The remaining notes are on the crystal's structure and ground state.", "Without spin–orbit coupling, a narrow gap in r²SCAN+rVV10 of a compound of Sb, Te, Hg or Tl can be too wide as well as too narrow."], "structure": {"cell": {"a": 20.279, "b": 4.127, "c": 7.337, "beta": 94.14}, "sites": [["Au", "4i", 0.0457, 0, 0.1565], ["Au", "4i", 0.2947, 0, 0.5498], ["Ti", "4i", 0.3538, 0, 0.9318], ["Te", "4i", 0.0983, 0, 0.8307], ["Te", "4i", 0.2437, 0, 0.1884], ["Te", "4i", 0.4244, 0, 0.6203]], "relaxed_in": "r²SCAN+rVV10", "starting_structure": "a guess, made by putting other elements into another crystal's structure, and relaxing or resizing it with learned potentials"}, "values": {"filled_shells": {"Au 5d": {"electrons_per_atom": 9.7, "centre_eV": -4.74, "lower_mark_eV": -6.0, "upper_mark_eV": -2.5}, "Ti 3d": {"electrons_per_atom": 2.8, "centre_eV": -2.24, "lower_mark_eV": -6.0, "upper_mark_eV": -0.7}, "Te 5s": {"electrons_per_atom": 1.9, "centre_eV": -11.79, "lower_mark_eV": -12.7, "upper_mark_eV": -7.0}, "Te 5p": {"electrons_per_atom": 4.4, "centre_eV": -3.4, "lower_mark_eV": -6.2, "upper_mark_eV": -1.1}}, "shares_within_0.3_eV_of_the_valence_band_top_percent": {"Te 5p": 55, "Ti 3d": 22, "Au 5d": 18, "Te 5s": 1, "the rest": 5}, "shares_within_0.3_eV_of_the_conduction_band_bottom_percent": {"Ti 3d": 76, "Te 5p": 10, "Au 5d": 3, "Te 5s": 1, "the rest": 9}, "shares_of_the_highest_filled_state_percent": {"Te 5p": 70, "Au 5d": 11, "Ti 3d": 9, "Te 5s": 2, "the rest": 8}, "shares_of_the_lowest_empty_state_percent": {"Ti 3d": 75, "Te 5p": 12, "Te 5s": 3, "Au 5d": 2, "the rest": 8}}, "ground_state": {"method": "r²SCAN+rVV10", "program": "our DFT code", "energy_above_hull_meV_per_atom": 67, "magnetic_order": "none"}, "run_times": {"this_property": ["Our DFT code, r²SCAN+rVV10 single point with density of states (12 atoms, 196 k-points, 1,568-point k-mesh for the density of states): 93 s on 16 vCPUs (AMD EPYC)."]}}